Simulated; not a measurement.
{"formula": "SeS", "space_group": "P1", "property": "surface energy and band edges", "of": {"face": "(1 0 -1)", "terminations": ["half a plane of S, with S at 0.52 Å and Se at 1.41 Å beneath it as cut", "half a plane of S, with Se at 0.32 Å beneath it as cut"]}, "method": {"name": "r²SCAN+rVV10 on a slab, with HSE06 for the band edges that are marked so", "program": "dft", "known_error": "We haven't tested such a face's values against measurement."}, "notes": ["Layers, chains or molecules can stay where the learned potential left them, with forces under the limit, so the outer atoms' moves are unsure.", "The cut leaves half of one plane on each side, and a face that ends in a whole plane can have very different values.", "The cut breaks 1.1 Se–S (2.24 Å) and 1.1 S–S (2.06 Å) bonds per nm², for the two new faces together.", "The slab's two sides differ, so its energy and stress are their means, and any pair of numbers is in the order of the terminations.", "The slab is bare and stoichiometric. A learned potential (PET-OMat) chose its cut and starting positions, from which r²SCAN+rVV10 relaxed it, with its middle held. A reconstruction may have been missed.", "The remaining notes are on the crystal's structure and ground state.", "The gap in r²SCAN+rVV10 is typically 20 to 30% too narrow, by our tests."], "caution": "Some of these results are doubtful; see the notes after them.", "values": {"mean_surface_energy_J_per_m2": 0.22, "ionisation_energy_eV": null, "electron_affinity_eV": null, "mean_tensile_surface_stress_averaged_over_directions_N_per_m": 0.3, "outer_atoms_move_out_from_slab_middle_A": [{"S": -0.05}, {"S": 0.11}]}, "structure": {"cell": {"a": 4.273, "b": 4.34, "c": 9.434, "alpha": 89.98, "beta": 90.27, "gamma": 118.15}, "sites": [["Se", "1a", 0, 0, 0], ["Se", "1a", 0.0042, 0.0058, 0.5108], ["Se", "1a", 0.7728, 0.2282, 0.1783], ["S", "1a", 0.5772, 0.8123, 0.8314], ["S", "1a", 0.5829, 0.811, 0.3437], ["S", "1a", 0.7697, 0.1977, 0.6795]], "relaxed_in": "r²SCAN+rVV10", "starting_structure": "a guess, made by putting other elements into another crystal's structure, and relaxing or resizing it with learned potentials", "slab": {"atoms": 84, "thickness_A": 24.5, "surface_cell": {"a": 8.68, "b": 10.34, "gamma": 101.2}}}, "ground_state": {"method": "r²SCAN+rVV10", "program": "dft", "energy_above_hull_meV_per_atom": 42, "magnetic_order": "none"}, "notes_on_the_results": {"notes": ["Once relaxed, the slab seems to have an electric field inside, which tilts its levels from one face to the other. So its levels are unreliable, and aren't given as values.", "Relaxing forms new S–S bonds of 2.03 Å in place of severed ones.", "It moves S atoms by up to 1.5 Å, so the values are of a face that has rearranged, and may no longer end as it was cut.", "The slab has a gap of at most 0.3 eV, because its faces have states of their own or charge passes between them. Moments or a larger reconstruction could widen the gap and lower the energy."]}, "run_times": {"this_property": ["The learned potential PET-OMat, first guess at the structure, which DFT may not use (6 atoms): 17 s on 4 vCPUs (AMD EPYC).", "The learned potential PET-OMat, screening and relaxations of candidate slabs, 6 runs (at most 128 atoms): from 52 s (1 face) to 5.9 min (14 faces) on 16 vCPUs, summing to 13 min.", "r²SCAN+rVV10 single point, 22 runs: from 7 s (12 atoms, 120 k-points) to 3.8 min (84 atoms, 42 k-points, cell with vacuum) on 16 vCPUs (AMD EPYC), summing to 18 min.", "r²SCAN+rVV10 single point, 8 runs: from 8 s (6 atoms, 105 k-points) to 20 s (24 atoms, 6 k-points, cell with vacuum) on 4 vCPUs (AMD EPYC), summing to 1.9 min.", "r²SCAN+rVV10 relaxation in a fixed cell, 8 runs (cell with vacuum): from 25 s (24 atoms, 12 k-points, 8 steps) to 3.8 min (84 atoms, 9 k-points, 8 steps) on 16 vCPUs (AMD EPYC), summing to 11 min.", "r²SCAN+rVV10 single point with band energies, 4 runs (cell with vacuum): from 49 s (36 atoms, 15 k-points, bands at 35 k-points) to 6.0 min (84 atoms, 12 k-points, bands at 17 k-points) on 16 vCPUs (AMD EPYC), summing to 10 min.", "r²SCAN+rVV10 single point with band energies, 2 runs (6 atoms, bands at 1 k-point): 6 s (50 k-points) and 7 s (72 k-points) on 4 vCPUs (AMD EPYC).", "HSE06 single point with band energies (6 atoms, 72 k-points, bands at 5 k-points): 27 s on 16 vCPUs (AMD EPYC).", "HSE06 single point, 4 runs (cell with vacuum): from 33 s (24 atoms, 6 k-points) to 2.3 min (60 atoms, 4 k-points) on 16 vCPUs (AMD EPYC), summing to 5.3 min.", "Together these used 16 vCPU-hours.", "These runs were for 7 cuts of its faces together."]}}